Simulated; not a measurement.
{"formula": "BaGdSi4N7", "space_group": "P6_3mc", "property": "orbital make-up of the electronic states", "method": {"name": "r²SCAN, with Löwdin's projections of the states", "program": "our DFT code", "known_error": "In our tests on 61 crystals, our DFT code and VASP agreed within 0.05 eV on a centre and 1 point on a share nine times in ten, but another choice of orbitals often changes a share by 10 to 60% of itself, and typically moves a centre by 0.1 eV, or by 0.3 for an early metal's d and 0.7 for a metal's p."}, "notes": ["Our DFT code projects the states on free atoms' orbitals, made orthogonal by Löwdin's method, and our own script averages over energy, so counts and shares are approximate.", "A shell's centre is the mean energy of the middle 80% of its filled states, over all its element's atoms, and its marks are the means around their 10% and 90% points. Its count includes its share of the bonds, so a formally empty shell has one too.", "What a shell has below the lowest energy that is counted, as in the 2s bands of N, O and F, is left out, so its count can be short.", "r²SCAN puts Gd's filled 4f states about 3 eV too high, and its empty ones too low.", "Energies are from the valence-band top, and states are counted down to −12 eV, or −17 for Ba 5p. A shell may have gaps between its marks, so its centre is a mean and needn't be a level. Weight in a distant band can pull a mark far out, and the centre too.", "The shares of the highest filled and the lowest empty state are means over any states that are degenerate with them. Those within 0.3 eV can differ, since a flatter band nearby can outweigh that state.", "The empty d shell of Ba is projected on for the shares, and not for the counts.", "The d shells of Ba and Gd are wide enough to take in part of the neighbours' states, so their weight in the filled states can be too high.", "These states are calculated without spin–orbit coupling, which would split Ba 5p and Gd 4f.", "The remaining notes are on the crystal's structure and ground state.", "The gap in r²SCAN is typically 20 to 30% too narrow, by our tests.", "r²SCAN can choose the wrong magnetic order, or give one to a crystal that really has none."], "caution": "Some of these results are doubtful; see the notes after them.", "values": {"filled_shells": {"Ba 5p": {"electrons_per_atom": 5.9, "centre_eV": -11.51, "lower_mark_eV": -11.7, "upper_mark_eV": -10.3}, "Gd 5d": {"electrons_per_atom": 1.4, "centre_eV": -3.11, "lower_mark_eV": -6.8, "upper_mark_eV": -1.0}, "Gd 4f": {"electrons_per_atom": 7.1, "centre_eV": -2.76, "lower_mark_eV": -3.1, "upper_mark_eV": -2.2}, "Si 3p": {"electrons_per_atom": 1.1, "centre_eV": -4.87, "lower_mark_eV": -7.5, "upper_mark_eV": -2.6}, "N 2p": {"electrons_per_atom": 4.5, "centre_eV": -3.19, "lower_mark_eV": -6.9, "upper_mark_eV": -0.8}}, "shares_within_0.3_eV_of_the_valence_band_top_percent": {"N 2p": 90, "Ba 5d": 3, "Gd 5d": 2, "Si 3p": 1, "Gd 4f": 1, "the rest": 3}, "shares_within_0.3_eV_of_the_conduction_band_bottom_percent": {"Si 3p": 23, "Gd 5d": 10, "Gd 4f": 9, "N 2p": 7, "Ba 5d": 2, "the rest": 49}, "shares_of_the_highest_filled_state_percent": {"N 2p": 92, "Gd 5d": 1, "Gd 4f": 1, "Si 3p": 1, "Ba 5d": 1, "the rest": 3}, "shares_of_the_lowest_empty_state_percent": {"Si 3p": 23, "Gd 4f": 10, "Gd 5d": 6, "N 2p": 4, "the rest": 57}, "other_spins_edge_below_the_valence_band_top_eV": 0.08, "other_spins_edge_above_the_conduction_band_bottom_eV": 0.05, "top_and_bottom_have_opposite_spins": true}, "structure": {"cell": {"a": 6.088, "c": 9.919}, "sites": [["Ba", "2b", "1/3", "2/3", 0], ["Gd", "2b", "1/3", "2/3", 0.373], ["Si", "2a", 0, 0, 0.452], ["Si", "6c", 0.1743, 0.8257, 0.6828], ["N", "2a", 0, 0, 0.2613], ["N", "6c", 0.1513, 0.8487, 0.5121], ["N", "6c", 0.4864, 0.5136, 0.7339]], "relaxed_in": "r²SCAN", "starting_structure": "a guess, made by putting other elements into another crystal's structure, and relaxing or resizing it with learned potentials"}, "ground_state": {"method": "r²SCAN", "program": "our DFT code", "energy_above_hull_meV_per_atom": 10, "magnetic_order": "ferromagnetic", "kind_of_order_is_decided_in_this_method": false}, "notes_on_the_results": {"notes": ["The highest energy at which Ba 5p holds most of the states is −11.26 eV, and the next band begins 2.65 eV above that.", "The rest of the states lies in shells that aren't named, such as most elements' outer s, or in no orbital, as between the atoms. At the conduction-band bottom it is so large that the named shells are a poor description. Most metals' empty p shells aren't projected on, so their neighbours' counts and shares take in part of that weight.", "The remaining notes are on the crystal's structure and ground state.", "The magnetic order is undecided, since the lowest states are too close to rank with confidence.", "The gap depends on the order: in r²SCAN and on the same k-points, another state, with opposed spins and no net moment, has a gap that is 0.07 eV wider."]}, "run_times": {"this_property": ["Our DFT code, r²SCAN single point with density of states, 2 runs (26 atoms, 75 k-points, 726-point k-mesh for the density of states, spin-polarised): 49 s to 1.9 min each on 16 vCPUs.", "Of these, the runs added for the analysis of the shells (methods run: r²SCAN) used 13 vCPU-minutes.", "Of these, the runs added for the analysis of the band edges (methods run: r²SCAN) used 31 vCPU-minutes.", "A calculation may also rest on runs that weren't added for it."]}}